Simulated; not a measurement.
{"series": "Selective deposition: Hf(NMe₂)₄ [tetrakis(dimethylamido)hafnium] on a layer of PhSH [benzenethiol] on each surface", "what_changes": "the surface", "about": "These values are gathered from the members' own records, and the series may have further members that aren't given here. A pair of members is compared in the methods that have both. The methods disagree on it if two put it in opposite orders, each by more than any stated margin, and it's otherwise too close to tell if one is within that margin. Signs are counted likewise. A percentage is null where the mean size is within the margin. Agreement between methods doesn't show that they're right.", "quantities": [{"quantity": "the whole precursor's adsorption energy on the full layer, in eV", "methods_and_checks": ["Plane-wave PAW DFT on slabs in the DFT code. Learned potentials proposed the structures, r²SCAN+rVV10 converged them, and any other method is a single point on those. Energies have no zero-point terms. Each member has the fastest of its searched reactions, by transition-state theory at 250 °C and 10 Pa, so the sort can change along the series. A product can fall back until its by-product leaves, or until a further step uses it up, which is assumed to take a second. An H atom that splits off an arriving molecule on a metal is assumed not to return. The layer is one packing in a small periodic cell, on an ideal slab, and a missing molecule repeats in every cell. A real layer has a range of gaps, and boundaries and dirt, and can spread aside to make room. A co-reactant can also change it, as by hydrolysing a silane's remaining ligands. So these numbers don't say whether a real film grows. No barrier in a layer has been checked against a measurement. Forty cases on layers were searched again, from another seed and with twice the effort. In r²SCAN+rVV10, 76 bound states moved by 0.06 eV on average (5% of the binding), and three were lower by 0.2 to 0.9 eV. 126 reactions' tops moved by 0.15 eV (13% of their mean distance from the gas's level): 12 were lower by 0.2 to 1.3 eV, and 14 higher by 0.2 to 1.0. So the fastest rate at 250 °C moved over a hundredfold on 17 of 75 faces. Both searches share their potentials and their rules for sites, and can miss the same path. These are calculated steps on ideal slabs, and no forecast of whether or where a film grows, even where the methods agree. A rule that we built on such steps called 22 of 50 published cases of selective deposition rightly (44%), where always saying “no selectivity” gets 25."], "members": [{"member": "bare Ru(0001)", "r²SCAN+rVV10": -0.9, "rev-vdW-DF2": -0.73, "optB88-vdW": -1.01}, {"member": "bare W(110)", "r²SCAN+rVV10": -0.89, "rev-vdW-DF2": -0.73, "optB88-vdW": -0.99}]}, {"quantity": "the energy of the fastest reaction's top on the full layer, from the reactants, in eV", "methods_and_checks": ["Plane-wave PAW DFT on slabs in the DFT code. Learned potentials proposed the structures, r²SCAN+rVV10 converged them, and any other method is a single point on those. Energies have no zero-point terms. Each member has the fastest of its searched reactions, by transition-state theory at 250 °C and 10 Pa, so the sort can change along the series. A product can fall back until its by-product leaves, or until a further step uses it up, which is assumed to take a second. An H atom that splits off an arriving molecule on a metal is assumed not to return. The layer is one packing in a small periodic cell, on an ideal slab, and a missing molecule repeats in every cell. A real layer has a range of gaps, and boundaries and dirt, and can spread aside to make room. A co-reactant can also change it, as by hydrolysing a silane's remaining ligands. So these numbers don't say whether a real film grows. No barrier in a layer has been checked against a measurement. Forty cases on layers were searched again, from another seed and with twice the effort. In r²SCAN+rVV10, 76 bound states moved by 0.06 eV on average (5% of the binding), and three were lower by 0.2 to 0.9 eV. 126 reactions' tops moved by 0.15 eV (13% of their mean distance from the gas's level): 12 were lower by 0.2 to 1.3 eV, and 14 higher by 0.2 to 1.0. So the fastest rate at 250 °C moved over a hundredfold on 17 of 75 faces. Both searches share their potentials and their rules for sites, and can miss the same path. These are calculated steps on ideal slabs, and no forecast of whether or where a film grows, even where the methods agree. A rule that we built on such steps called 22 of 50 published cases of selective deposition rightly (44%), where always saying “no selectivity” gets 25."], "members": [{"member": "bare Ru(0001)", "note": "Hf(NMe₂)₄ → C₈H₂₃HfN₄* + H*, by C–H scission. Somewhere on its path inhibitors have moved across the face, with no barrier calculated for that.", "r²SCAN+rVV10": -0.14, "rev-vdW-DF2": 0.04, "optB88-vdW": -0.25}, {"member": "bare W(110)", "note": "Hf(NMe₂)₄ → C₈H₂₃HfN₄* + H*, by C–H scission. Its product has a HfC₈H₂₃N₄ with no bond to the face or the layer. Whether that would stay wasn't calculated.", "r²SCAN+rVV10": 0.36, "rev-vdW-DF2": 0.54, "optB88-vdW": 0.31}]}, {"quantity": "the whole precursor's adsorption energy on the layer with one molecule missing, in eV", "methods_and_checks": ["Plane-wave PAW DFT on slabs in the DFT code. Learned potentials proposed the structures, r²SCAN+rVV10 converged them, and any other method is a single point on those. Energies have no zero-point terms. Each member has the fastest of its searched reactions, by transition-state theory at 250 °C and 10 Pa, so the sort can change along the series. A product can fall back until its by-product leaves, or until a further step uses it up, which is assumed to take a second. An H atom that splits off an arriving molecule on a metal is assumed not to return. The layer is one packing in a small periodic cell, on an ideal slab, and a missing molecule repeats in every cell. A real layer has a range of gaps, and boundaries and dirt, and can spread aside to make room. A co-reactant can also change it, as by hydrolysing a silane's remaining ligands. So these numbers don't say whether a real film grows. No barrier in a layer has been checked against a measurement. Forty cases on layers were searched again, from another seed and with twice the effort. In r²SCAN+rVV10, 76 bound states moved by 0.06 eV on average (5% of the binding), and three were lower by 0.2 to 0.9 eV. 126 reactions' tops moved by 0.15 eV (13% of their mean distance from the gas's level): 12 were lower by 0.2 to 1.3 eV, and 14 higher by 0.2 to 1.0. So the fastest rate at 250 °C moved over a hundredfold on 17 of 75 faces. Both searches share their potentials and their rules for sites, and can miss the same path. These are calculated steps on ideal slabs, and no forecast of whether or where a film grows, even where the methods agree. A rule that we built on such steps called 22 of 50 published cases of selective deposition rightly (44%), where always saying “no selectivity” gets 25."], "members": [{"member": "bare Ru(0001)", "r²SCAN+rVV10": -2.86, "rev-vdW-DF2": -2.14, "optB88-vdW": -2.22}, {"member": "bare W(110)", "r²SCAN+rVV10": -2.33, "rev-vdW-DF2": -1.85, "optB88-vdW": -1.95}]}, {"quantity": "the energy of the fastest reaction's top on the layer with one molecule missing, from the reactants, in eV", "methods_and_checks": ["Plane-wave PAW DFT on slabs in the DFT code. Learned potentials proposed the structures, r²SCAN+rVV10 converged them, and any other method is a single point on those. Energies have no zero-point terms. Each member has the fastest of its searched reactions, by transition-state theory at 250 °C and 10 Pa, so the sort can change along the series. A product can fall back until its by-product leaves, or until a further step uses it up, which is assumed to take a second. An H atom that splits off an arriving molecule on a metal is assumed not to return. The layer is one packing in a small periodic cell, on an ideal slab, and a missing molecule repeats in every cell. A real layer has a range of gaps, and boundaries and dirt, and can spread aside to make room. A co-reactant can also change it, as by hydrolysing a silane's remaining ligands. So these numbers don't say whether a real film grows. No barrier in a layer has been checked against a measurement. Forty cases on layers were searched again, from another seed and with twice the effort. In r²SCAN+rVV10, 76 bound states moved by 0.06 eV on average (5% of the binding), and three were lower by 0.2 to 0.9 eV. 126 reactions' tops moved by 0.15 eV (13% of their mean distance from the gas's level): 12 were lower by 0.2 to 1.3 eV, and 14 higher by 0.2 to 1.0. So the fastest rate at 250 °C moved over a hundredfold on 17 of 75 faces. Both searches share their potentials and their rules for sites, and can miss the same path. These are calculated steps on ideal slabs, and no forecast of whether or where a film grows, even where the methods agree. A rule that we built on such steps called 22 of 50 published cases of selective deposition rightly (44%), where always saying “no selectivity” gets 25."], "members": [{"member": "bare Ru(0001)", "note": "Hf(NMe₂)₄ → C₈H₂₃HfN₄* + H*, by C–H scission.", "r²SCAN+rVV10": -2.41, "rev-vdW-DF2": -1.76, "optB88-vdW": -1.75}, {"member": "bare W(110)", "note": "Hf(NMe₂)₄ → C₈H₂₃HfN₄* + H*, by C–H scission.", "r²SCAN+rVV10": -1.98, "rev-vdW-DF2": -1.44, "optB88-vdW": -1.37}]}]}